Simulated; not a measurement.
{"formula": "BaLa4", "space_group": "I4/mmm", "property": "Bader charges", "method": {"name": "r²SCAN, with Bader's analysis of the density", "program": "our DFT code", "known_error": "In our tests on over 100 crystals, our DFT code's and VASP's mean charges of an element differed by 0.01 e in the median, and by about 0.3 e at most, in perchlorates, where our DFT code's match a calculation with all the electrons."}, "notes": ["Sites are numbered by element in the order of the structure's list, and are given only where an element's atoms differ by 0.05 e or more.", "A Bader charge is not an oxidation state: in a salt it's usually smaller, and in an alloy it also counts how the atoms share the space.", "Our own script averages the atoms' charges, and gives any maximum of the density on a bond between two like atoms of a non-metal or metalloid to those atoms.", "The remaining notes are on the crystal's structure and ground state.", "r²SCAN can give a metal moments that are too large, or that the real one lacks, and can choose the wrong order."], "caution": "Some of these results are doubtful; see the notes after them.", "values": {"mean_charges_e": null}, "structure": {"cell": {"a": 3.824, "c": 29.336}, "sites": [["Ba", "2a", 0, 0, 0], ["La", "4e", 0, 0, 0.2055], ["La", "4e", 0, 0, 0.3818]], "relaxed_in": "r²SCAN", "starting_structure": "a guess, made by putting other elements into another crystal's structure, and relaxing or resizing it with learned potentials"}, "ground_state": {"method": "r²SCAN", "program": "our DFT code", "energy_above_hull_meV_per_atom": 43, "magnetic_order": "antiferromagnetic", "kind_of_order_is_decided_in_this_method": false}, "notes_on_the_results": {"notes": ["A run for this analysis departs from the ground state's: the energy differs by over 25 meV per atom and a moment differs by 0.51 μB. So one of the two isn't converged, or they are in different states. For that reason its figures, which follow, don't count as the crystal's values.", "Bader charges, in e, as each element's mean: Ba +0.42 and La −0.11.", "Where an element's atoms differ, their charges by site are: La1 −0.01 and La2 −0.20.", "The atoms' regions have mean volumes, in Å³, of: Ba 43.6 and La 42.7.", "The remaining notes are on the crystal's structure and ground state.", "The magnetic order is undecided, since the lowest states are too close to rank with confidence."]}, "run_times": {"this_property": ["Our DFT code, r²SCAN single point with Bader charges, 2 runs (10 atoms, 324 k-points, spin-polarised): 80 s to 1.7 min each on 16 vCPUs."]}}